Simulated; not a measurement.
{"formula": "Ag3O2(CO3)2", "space_group": "P2_1/c", "property": "magnetic ground state among collinear orders", "method": {"name": "r²SCAN", "program": "dft", "known_error": "On insulators without a U in our tests, it told rightly whether a magnet has a net moment or is an antiferromagnet in 124 of 135, missed measured ordered moments by 0.4 μB on average, and gave an order to 9 of 22 that really have none. Its competing phases and elements may have used one too. Put on one zero, their energies agreed within 0.13 meV per atom in nine of ten, but about one magnetic run in fifty ended in another state."}, "notes": ["The moments are spins alone, and a site's is that within a sphere whose radius is about 0.4 of its atom's shortest bond.", "A label such as Ag1 counts that element's sites, in the structure's order."], "caution": "Some of these results are doubtful; see the notes after them.", "structure": {"cell": {"a": 5.149, "b": 5.999, "c": 11.204, "beta": 91.95}, "sites": [["Ag", "2a", 0, 0, 0], ["Ag", "4e", 0.2441, 0.0081, 0.5908], ["C", "4e", 0.3274, 0.6842, 0.3202], ["O", "4e", 0.0711, 0.1845, 0.4553], ["O", "4e", 0.1099, 0.5799, 0.3321], ["O", "4e", 0.4155, 0.7062, 0.2161], ["O", "4e", 0.4494, 0.7378, 0.9124]], "relaxed_in": "r²SCAN", "starting_structure": "a guess, made by putting other elements into another crystal's structure, and relaxing or resizing it with learned potentials"}, "values": {"magnetic_order": "antiferromagnetic", "kind_of_order_is_decided_in_this_method": true, "net_moment_μB_per_formula_unit": 0.0, "site_moments_μB": {"Ag1": [0.05, -0.05], "Ag2": [0.17, -0.17], "O1": [0.16, -0.16]}, "list_of_orders": [{"order": "the ground state's order (spins opposed in all of the Ag2–Ag2 pairs at 3.38 Å and all at 5.29 Å)", "energy_meV_per_magnetic_atom": -4.8}, {"order": "spins opposed in all of the Ag2–Ag2 pairs at 3.38 Å and half at 5.29 Å", "energy_meV_per_magnetic_atom": -1.9}, {"order": "spins opposed in none of the Ag2–Ag2 pairs at 3.38 Å and all at 5.29 Å", "energy_meV_per_magnetic_atom": -0.9}, {"order": "parallel spins", "energy_meV_per_magnetic_atom": 0}]}, "ground_state": {"method": "r²SCAN", "program": "dft", "energy_above_hull_meV_per_atom": 55}, "notes_on_the_results": {"notes": ["By their coarse meshes of k-points, the list's energies can be several meV off.", "Spins are parallel out to 3.18 Å, and opposed in all of the Ag2–Ag2 pairs at 3.38 Å. The spins form (100) layers 2.6 Å apart, two up and two down.", "This is the lowest state found from 12 collinear starts. The list's distances and energies, per magnetic atom, are from rougher runs with fewer k-points, on the structure relaxed from parallel spins. With the full k-points, and relaxed only where that promised a gain, this state lies 4.8 meV per magnetic atom below parallel spins. Relaxing this order promised next to no gain, so its structure is the one to which the parallel start relaxed. The list leaves out the state without moments, which lies at +19.2. The atoms that count as magnetic here are 2/3 of the Ag.", "In r²SCAN, a gap as narrow as this crystal's is often half the real one, or less."]}}